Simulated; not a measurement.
{"material": "R-3c AlF₃(01-12) on R3m InSe(0001)", "family": "junctions of semiconductors and insulators", "design": {"substrate": "InSe R3m", "film": "AlF3", "fit": 1}, "method": "One abrupt interface between two stoichiometric slabs in vacuum, at 0 K, with the film strained to the substrate. Indices are on the axes of each space group's standard setting. Each crystal was relaxed beforehand in r²SCAN+rVV10 in VASP. The learned potential PET-MAD ranked its faces and endings, and with D3 chose the arrangement, and but for magnetic metals and some other magnets set the film's thinning and inner displacements and each slab's far face, which DFT holds as they are. r²SCAN+rVV10 in our DFT code (PAW, 480 eV, dipole correction) relaxed up to 6 Å on each side of the interface, and the same atoms of each slab alone, for up to three pairs of endings. The values are those of the pair with the highest work of separation less the cost of its two cuts, which is the potential's less what the bare slabs gain in DFT. Band edges are those of the unstrained bulk crystals in HSE06, plus any spin–orbit shift from r²SCAN in VASP, lined up by the atoms' potentials in each slab's middle, and followed to the interface along any field there.", "check_against_measurements": {"summary": "The valence offsets were compared with published measurements on 103 pairs, whatever face was measured, and the conduction offsets on 40, many of them derived from measured gaps. They were 0.91 and 0.93 eV off (root mean square). Half of the valence offsets were within 0.38 eV, but 19 missed by over 1 eV, and the worst by 3.9 eV. Sorted afterwards, those with a face that is said to be made neutral by a partly filled plane, or with a warning of a field, did no better than predicting no change, and those with a gap of over 6 eV were about 1.2 eV off. The work and the dipole are unchecked. About a fifth of the library was added after this comparison: most of its magnets, ordered alloys and semimetals, every crystal of over 24 atoms, and those with Pr, Nd or a noble gas.", "properties": {"valence offset": {"bar": "missed, with a mean error in a change of 0.92 eV, against a bar of 0.35 and 1.76 for predicting no change", "least_change_taken_as_resolved": "0.95 eV"}, "conduction offset": {"bar": "missed, with a mean error in a change of 0.70 eV, against a bar of 0.35 and 1.42 for predicting no change", "least_change_taken_as_resolved": "0.95 eV"}}}, "known_limit": "Our DFT code often warns that a k-mesh, which is shifted off Γ, lacks the crystal's symmetry. For 107 bulk crystals with that warning, the HSE06 gaps were within 0.1 eV of VASP's. Its effect on the slabs is untested.", "warnings": ["Nothing tests how far the two crystals would react in time, or whether this interface could be grown. Other faces, endings or oxygen contents can give very different values."], "caution": "Some of these results are doubtful; see the notes after them.", "substrate": {"formula": "InSe", "space_group": "R3m", "lattice_lengths_A": [4.022, 4.022, 25.297], "face": "(0001)", "cells_in_the_ending": 1, "outer_planes_before_relaxing": "Se, In at 1.3 Å", "on_the_relaxed_bare_face": "each element's outermost atom lies at a depth of 0.0 Å for Se and 1.3 Å for In", "hse06_gap_eV": 1.12, "r2scan_rvv10_gap_without_spin_orbit_coupling_eV": 0.8, "spin_orbit_coupling_included": true, "bare_ionisation_energy_eV": 5.68, "bare_electron_affinity_eV": 4.56}, "film": {"formula": "AlF3", "space_group": "R-3c", "lattice_lengths_A": [4.795, 4.795, 12.48], "face": "(01-12)", "cells_in_the_ending": 1, "outer_planes_before_relaxing": "F, F₂ at 1.4 Å, Al₂ at 1.7 Å, F₂ at 2.1 Å (the cut goes through a plane of F₂, and leaves it partly filled, with F)", "on_the_relaxed_bare_face": "each element's outermost atom lies at a depth of 0.0 Å for F and 1.6 Å for Al", "note": "The lattice lengths are the unstrained crystal's, and the bare levels the strained film's.", "hse06_gap_eV": 10.75, "r2scan_rvv10_gap_without_spin_orbit_coupling_eV": 9.22, "spin_orbit_coupling_included": false, "bare_ionisation_energy_eV": 13.6, "bare_electron_affinity_eV": 2.85}, "fit": "3 cells of AlF₃(01-12) on 5 of InSe(0001), with [20-2-1] along [10-10], in 70.0 Å² and 204 atoms; the film is strained by +1.5% and −4.0% in the plane and +0.0% along its normal", "values": {"valence_offset_eV": -7.84, "conduction_offset_eV": 1.78, "work_of_separation_J_per_m2": 0.19, "shortest_distance_across_A": 3.0, "interface_dipole_eV": 0.08, "alignment": "straddling (type I), with the lower conduction edge in InSe and the higher valence edge in InSe"}, "standard_errors": {}, "definitions": {"valence_offset_eV": "The film's valence edge less the substrate's.", "conduction_offset_eV": "The film's conduction edge less the substrate's.", "work_of_separation_J_per_m2": "The energy to part the interface into two relaxed slabs, with the film still strained.", "shortest_distance_across_A": "The shortest distance between an atom of the substrate and one of the film.", "interface_dipole_eV": "How far joining raises the film's levels against the substrate's, from where a common vacuum level puts them."}, "search": ["the learned potential PET-MAD, with D3's dispersion, relaxed 32 placings, and has a work of separation of 0.27 J/m² for this one", "InSe ends, before relaxing and in one cell of its face, in Se, In at 1.3 Å", "AlF₃ ends, before relaxing and in one cell of its face, in F, F₂ at 1.4 Å, Al₂ at 1.7 Å, F₂ at 2.1 Å (the cut goes through a plane of F₂, and leaves it partly filled, with F)"], "other_endings": [], "bonding": "shortest distance across 3.00 Å (F–Se, the film's atom first); contacts within 1.17 times their covalent radii and 0.7 Å of both atoms' shortest: none", "structure": {"cell_A": [[0.0, 6.966, 0.0], [-10.055, -3.483, 0.0], [0.0, 0.0, 60.48]], "symbols": "Se In In Se Se In In Se Se In In Se Se In In Se Se In In Se Se In In Se Se In In Se Se In In Se Se In In Se Se In In Se Se In In Se Se In In Se Se In In Se Se In In Se Se In In Se F F F Al Al F F F F F F Al Al F F F F F F Al Al F F F F F F Al Al F F F F F F Al Al F F F F F F Al Al F F F F F F Al Al F F F F F F Al Al F F F F F F Al Al F F F F F F Al Al F F F F F F Al Al F F F F F F Al Al F F F F F F Al Al F F F F F F Al Al F F F F F F Al Al F F F F F F Al Al F F F F F F Al Al F F F F F F Al Al F F F", "substrate_atoms": 60, "positions_from_the_learned_potential_A": [[-6.03, 3.49, 7.59], [-8.04, 2.33, 8.87], [-8.04, 2.32, 11.66], [-4.02, 0.0, 12.93], [-8.04, 2.32, 16.04], [-6.03, 1.16, 17.31], [-6.03, 1.16, 20.09], [-8.04, 2.32, 21.37], [-6.03, 1.16, 24.47], [-8.05, -0.0, 25.78], [-0.02, 6.94, 28.54], [-6.03, 1.12, 29.8], [-2.01, 3.49, 7.59], [-4.02, 2.33, 8.87], [-4.02, 2.32, 11.66], [-0.0, 0.0, 12.93], [-4.02, 2.32, 16.04], [-2.01, 1.16, 17.31], [-2.01, 1.16, 20.09], [-4.02, 2.32, 21.37], [-2.01, 1.16, 24.47], [-4.02, 0.0, 25.73], [-6.02, 3.45, 28.56], [-2.03, 1.21, 29.72], [-4.02, 0.01, 7.59], [-6.03, -1.15, 8.87], [-6.03, -1.16, 11.66], [-2.01, 3.48, 12.93], [-6.03, -1.16, 16.04], [-4.02, 4.64, 17.31], [-4.02, 4.64, 20.09], [-6.03, -1.16, 21.37], [-4.02, 4.64, 24.47], [-6.03, 3.48, 25.76], [-8.07, -0.04, 28.61], [-4.01, 4.67, 29.76], [-8.04, 0.01, 7.59], [-10.05, -1.15, 8.87], [-0.0, 2.32, 11.66], [-6.03, 3.48, 12.93], [-0.0, 2.32, 16.04], [-8.04, -2.32, 17.31], [-8.04, -2.32, 20.09], [0.0, 2.32, 21.37], [-8.04, -2.32, 24.47], [-10.05, 3.48, 25.75], [-2.01, 3.52, 28.49], [-8.05, -2.4, 29.8], [-10.05, -3.48, 7.59], [-2.01, 5.81, 8.87], [-2.01, 5.81, 11.66], [-8.04, 0.0, 12.93], [-2.01, 5.81, 16.04], [-10.06, 1.16, 17.31], [0.0, 4.64, 20.09], [-2.01, 5.81, 21.37], [-0.0, 4.64, 24.47], [-2.01, 3.49, 25.72], [-4.03, 0.01, 28.51], [-0.03, 4.64, 29.82], [-6.67, 2.51, 52.89], [-4.25, 4.02, 51.45], [-2.26, 2.65, 51.63], [-7.21, 2.34, 51.31], [-3.85, 2.39, 50.96], [-3.57, 0.66, 50.93], [-5.53, 1.99, 50.7], [-3.49, 2.81, 49.31], [-4.28, -1.3, 49.45], [-4.37, 0.82, 47.98], [-5.66, 2.96, 48.06], [-4.0, 2.56, 47.61], [-7.35, 2.56, 47.7], [-3.62, 4.31, 47.32], [-2.33, 2.17, 47.25], [-7.04, 2.95, 45.92], [-4.44, 2.31, 45.92], [-4.5, 4.44, 44.51], [-2.45, 3.09, 44.59], [-7.48, 2.7, 44.19], [-4.13, 2.7, 44.19], [-3.75, 0.97, 43.87], [-5.81, 2.31, 43.79], [-3.82, 3.09, 42.46], [-4.57, -1.04, 42.46], [-4.63, 1.09, 41.05], [-5.93, 3.23, 41.13], [-4.26, 2.84, 40.73], [-7.61, 2.84, 40.73], [-3.88, 4.59, 40.41], [-2.59, 2.45, 40.33], [-7.3, 3.23, 39.0], [-4.71, 2.58, 39.01], [-4.81, 4.72, 37.59], [-2.75, 3.4, 37.68], [-7.77, 3.0, 37.33], [-4.42, 2.99, 37.26], [-4.05, 1.25, 36.93], [-6.11, 2.6, 36.85], [-4.1, 3.38, 35.48], [-4.94, -0.74, 35.62], [-4.85, 1.43, 34.0], [-6.24, 3.62, 34.32], [-4.57, 3.24, 33.69], [-4.56, -0.3, 34.0], [-4.16, 5.03, 33.49], [-2.83, 2.92, 33.26], [-5.2, 3.09, 32.12], [-3.32, -0.97, 52.89], [-0.9, 0.54, 51.45], [-8.96, 2.65, 51.63], [-3.86, -1.14, 51.31], [-0.5, 5.88, 50.96], [-0.22, 4.14, 50.93], [-2.18, 5.47, 50.7], [-0.14, 6.29, 49.31], [-0.93, 2.18, 49.45], [-1.02, 4.3, 47.98], [-2.31, -0.52, 48.06], [-0.65, 6.05, 47.61], [-4.0, -0.92, 47.7], [-0.27, 0.83, 47.32], [-9.03, 2.17, 47.25], [-3.68, -0.53, 45.92], [-1.09, 5.79, 45.92], [-1.15, 0.96, 44.51], [-9.15, 3.09, 44.59], [-4.13, -0.78, 44.19], [-0.78, 6.19, 44.19], [-0.4, 4.45, 43.87], [-2.46, 5.79, 43.79], [-0.46, 6.57, 42.46], [-1.22, 2.45, 42.46], [-1.28, 4.58, 41.05], [-2.58, -0.25, 41.13], [-0.91, 6.32, 40.73], [-4.26, -0.64, 40.73], [-0.53, 1.1, 40.41], [-9.29, 2.45, 40.33], [-3.95, -0.25, 39.0], [-1.36, 6.07, 39.01], [-1.45, 1.24, 37.6], [-9.45, 3.4, 37.68], [-4.42, -0.49, 37.33], [-1.07, 6.47, 37.26], [-0.7, 4.73, 36.92], [-2.76, -0.89, 36.84], [-0.78, -0.1, 35.47], [-1.57, 2.7, 35.61], [-1.52, 4.87, 34.08], [-2.88, 0.11, 34.22], [-1.2, -0.31, 33.68], [-1.24, 3.14, 33.98], [-0.85, 1.5, 33.44], [-9.51, 2.88, 33.31], [-1.73, -0.57, 32.1], [-10.02, -0.97, 52.89], [-7.6, 0.54, 51.45], [-5.61, -0.83, 51.63], [-0.5, 2.34, 51.31], [-7.2, -1.09, 50.96], [-6.92, 4.14, 50.93], [-8.89, -1.5, 50.7], [-6.84, -0.67, 49.31], [-7.64, 2.18, 49.45], [-7.72, -2.66, 47.98], [-9.01, -0.52, 48.06], [-7.35, -0.92, 47.61], [-0.65, 2.56, 47.7], [-6.97, 0.83, 47.32], [-5.68, -1.31, 47.25], [-0.33, 2.95, 45.92], [-7.79, -1.17, 45.92], [-7.85, 0.96, 44.51], [-5.8, -0.39, 44.59], [-0.78, 2.7, 44.19], [-7.48, -0.78, 44.19], [-7.1, 4.45, 43.87], [-9.16, -1.17, 43.79], [-7.17, -0.39, 42.46], [-7.93, 2.45, 42.46], [-7.99, -2.39, 41.05], [-9.28, -0.25, 41.13], [-7.61, -0.64, 40.73], [-0.91, 2.84, 40.73], [-7.24, 1.1, 40.41], [-5.94, -1.03, 40.33], [-0.6, 3.23, 39.0], [-8.06, -0.9, 39.01], [-8.16, 1.24, 37.56], [-6.11, -0.08, 37.67], [-1.07, 2.99, 37.33], [-7.78, -0.49, 37.24], [-7.4, -2.23, 36.93], [-9.47, -0.89, 36.84], [-7.5, -0.14, 35.43], [-8.3, 2.79, 35.61], [-8.19, -2.05, 33.82], [-9.6, 0.06, 34.11], [-7.88, -0.23, 33.6], [-7.91, 3.19, 33.98], [-7.47, 1.57, 33.5], [-6.13, -0.55, 33.26], [-8.34, -0.28, 31.98]], "relaxed_positions_A": [[-6.03, 3.49, 7.59], [-8.04, 2.33, 8.87], [-8.04, 2.32, 11.66], [-4.02, 0.0, 12.93], [-8.04, 2.32, 16.04], [-6.03, 1.16, 17.31], [-6.03, 1.16, 20.09], [-8.04, 2.32, 21.37], [-6.03, 1.16, 24.47], [-8.05, -0.01, 25.76], [-0.02, 6.96, 28.52], [-6.03, 1.13, 29.8], [-2.01, 3.49, 7.59], [-4.02, 2.33, 8.87], [-4.02, 2.32, 11.66], [0.0, 0.0, 12.93], [-4.02, 2.32, 16.04], [-2.01, 1.16, 17.31], [-2.01, 1.16, 20.09], [-4.02, 2.32, 21.37], [-2.01, 1.16, 24.47], [-4.02, 0.0, 25.72], [-6.02, 3.46, 28.54], [-2.02, 1.24, 29.74], [-4.02, 0.01, 7.59], [-6.03, -1.15, 8.87], [-6.03, -1.16, 11.66], [-2.01, 3.48, 12.93], [-6.03, -1.16, 16.04], [-4.02, 4.64, 17.31], [-4.02, 4.64, 20.09], [-6.03, -1.16, 21.37], [-4.02, 4.64, 24.47], [-6.03, 3.48, 25.75], [-8.06, -0.03, 28.57], [-4.01, 4.69, 29.75], [-8.04, 0.01, 7.59], [-10.05, -1.15, 8.87], [0.0, 2.32, 11.66], [-6.03, 3.48, 12.93], [0.0, 2.32, 16.04], [-8.04, -2.32, 17.31], [-8.04, -2.32, 20.09], [0.0, 2.32, 21.37], [-8.04, -2.32, 24.47], [-10.06, 3.48, 25.74], [-2.01, 3.53, 28.47], [-8.04, -2.38, 29.8], [-10.05, -3.48, 7.59], [-2.01, 5.81, 8.87], [-2.01, 5.81, 11.66], [-8.04, 0.0, 12.93], [-2.01, 5.81, 16.04], [-10.06, 1.16, 17.31], [0.0, 4.64, 20.09], [-2.01, 5.81, 21.37], [0.0, 4.64, 24.47], [-2.01, 3.49, 25.71], [-4.02, 0.03, 28.49], [-0.02, 4.65, 29.79], [-6.68, 2.51, 52.87], [-4.25, 4.02, 51.43], [-2.26, 2.65, 51.61], [-7.21, 2.34, 51.29], [-3.86, 2.39, 50.94], [-3.57, 0.66, 50.91], [-5.54, 1.98, 50.68], [-3.5, 2.81, 49.29], [-4.29, -1.3, 49.43], [-4.38, 0.82, 47.96], [-5.66, 2.96, 48.04], [-4.0, 2.56, 47.59], [-7.36, 2.56, 47.68], [-3.62, 4.31, 47.3], [-2.33, 2.17, 47.23], [-7.04, 2.95, 45.9], [-4.45, 2.31, 45.9], [-4.5, 4.44, 44.49], [-2.45, 3.09, 44.57], [-7.48, 2.7, 44.17], [-4.13, 2.7, 44.17], [-3.76, 0.96, 43.85], [-5.81, 2.31, 43.77], [-3.82, 3.09, 42.44], [-4.58, -1.04, 42.44], [-4.64, 1.09, 41.03], [-5.93, 3.23, 41.11], [-4.26, 2.84, 40.71], [-7.62, 2.84, 40.71], [-3.89, 4.59, 40.39], [-2.59, 2.45, 40.31], [-7.3, 3.23, 38.98], [-4.71, 2.58, 38.99], [-4.8, 4.72, 37.56], [-2.74, 3.38, 37.66], [-7.77, 3.0, 37.29], [-4.42, 2.99, 37.22], [-4.04, 1.25, 36.92], [-6.11, 2.59, 36.84], [-4.1, 3.36, 35.47], [-4.94, -0.72, 35.59], [-4.84, 1.42, 34.01], [-6.23, 3.6, 34.31], [-4.58, 3.23, 33.65], [-4.57, -0.31, 33.95], [-4.17, 5.02, 33.49], [-2.83, 2.91, 33.27], [-5.22, 3.07, 32.11], [-3.32, -0.98, 52.87], [-0.9, 0.54, 51.43], [-8.96, 2.65, 51.61], [-3.86, -1.14, 51.29], [-0.5, 5.88, 50.94], [-0.22, 4.14, 50.91], [-2.19, 5.47, 50.68], [-0.14, 6.29, 49.29], [-0.94, 2.18, 49.43], [-1.02, 4.3, 47.96], [-2.31, -0.52, 48.04], [-0.65, 6.04, 47.59], [-4.0, -0.93, 47.68], [-0.27, 0.83, 47.3], [-9.03, 2.17, 47.23], [-3.69, -0.53, 45.9], [-1.09, 5.79, 45.9], [-1.15, 0.96, 44.49], [-9.15, 3.09, 44.57], [-4.13, -0.78, 44.17], [-0.78, 6.18, 44.17], [-0.4, 4.45, 43.85], [-2.46, 5.79, 43.77], [-0.47, 6.57, 42.44], [-1.23, 2.44, 42.44], [-1.29, 4.58, 41.03], [-2.58, -0.25, 41.11], [-0.91, 6.32, 40.71], [-4.26, -0.64, 40.71], [-0.54, 1.1, 40.39], [-9.3, 2.45, 40.31], [-3.95, -0.26, 38.98], [-1.36, 6.07, 38.99], [-1.45, 1.23, 37.58], [-9.45, 3.38, 37.67], [-4.42, -0.49, 37.29], [-1.07, 6.47, 37.22], [-0.7, 4.72, 36.92], [-2.76, -0.9, 36.84], [-0.77, -0.1, 35.47], [-1.57, 2.71, 35.59], [-1.51, 4.87, 34.08], [-2.89, 0.08, 34.21], [-1.21, -0.32, 33.64], [-1.23, 3.14, 33.94], [-0.86, 1.5, 33.43], [-9.51, 2.88, 33.31], [-1.75, -0.6, 32.09], [-10.03, -0.98, 52.87], [-7.61, 0.54, 51.43], [-5.61, -0.84, 51.61], [-0.51, 2.34, 51.29], [-7.21, -1.09, 50.94], [-6.93, 4.14, 50.91], [-8.89, -1.5, 50.68], [-6.85, -0.68, 49.29], [-7.64, 2.18, 49.43], [-7.73, -2.66, 47.96], [-9.02, -0.52, 48.04], [-7.36, -0.92, 47.59], [-0.65, 2.56, 47.68], [-6.97, 0.83, 47.3], [-5.68, -1.31, 47.23], [-0.34, 2.95, 45.9], [-7.8, -1.18, 45.9], [-7.86, 0.96, 44.49], [-5.8, -0.39, 44.57], [-0.78, 2.7, 44.17], [-7.48, -0.78, 44.17], [-7.11, 4.45, 43.85], [-9.16, -1.17, 43.77], [-7.17, -0.39, 42.44], [-7.93, 2.44, 42.44], [-7.99, -2.39, 41.03], [-9.29, -0.25, 41.11], [-7.62, -0.64, 40.71], [-0.91, 2.84, 40.71], [-7.24, 1.1, 40.39], [-5.95, -1.04, 40.31], [-0.6, 3.23, 38.98], [-8.06, -0.9, 38.99], [-8.15, 1.24, 37.55], [-6.1, -0.08, 37.67], [-1.07, 2.98, 37.29], [-7.77, -0.49, 37.21], [-7.4, -2.23, 36.93], [-9.46, -0.89, 36.84], [-7.49, -0.13, 35.44], [-8.29, 2.79, 35.59], [-8.19, -2.05, 33.89], [-9.6, 0.05, 34.17], [-7.9, -0.25, 33.59], [-7.9, 3.18, 33.94], [-7.48, 1.55, 33.5], [-6.15, -0.56, 33.26], [-8.42, -0.32, 32.01]], "largest_force_eV_per_A": 0.113}, "notes_on_the_results": {"warnings": ["AlF₃'s bare levels, and so the dipole, are those of its partly filled plane, and may be far from a real surface's. So may the line-up, where the crystals hardly bond."]}, "run_times": ["structure search with the learned potential PET-MAD and D3 (204 atoms): 750 s on 16 vCPUs (AMD EPYC).", "r²SCAN+rVV10 potentials and edges of a bulk crystal in our DFT code, 2 runs (4 to 8 atoms): 8 to 9 s each on 16 vCPUs (AMD EPYC, Intel Xeon).", "HSE06 band edges of a bulk crystal in our DFT code, 2 runs (4 to 8 atoms): 10 to 13 s each on 16 vCPUs (AMD EPYC, Intel Xeon).", "r²SCAN+rVV10 relaxation of a slab in our DFT code, 3 runs (60 to 204 atoms): 64 to 1,500 s each on 16 vCPUs (AMD EPYC).", "r²SCAN+rVV10 single point of a slab in our DFT code, 3 runs (60 to 204 atoms): 39 to 303 s each on 16 vCPUs (AMD EPYC)."]}